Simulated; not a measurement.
{"formula": "Ba4HfRu3O12", "space_group": "R-3m", "property": "a calculation that gave no result", "of": {"calculation": "the electrons' response", "settings": {"functional": "hse06"}}, "method": {"name": "the electrons' response in HSE06, for the crystal as relaxed in r²SCAN", "program": "dft"}, "notes": ["The remaining notes are on the crystal's structure and ground state.", "The magnetic orders were compared without spin–orbit coupling, which is strong on Ru, and can change which is lowest.", "r²SCAN can choose the wrong magnetic order, or give one to a crystal that really has none."], "caution": "The crystal's structure or ground state is in some doubt; see the notes after the results.", "structure": {"cell": {"a": 5.8, "c": 28.844}, "sites": [["Ba", "6c", 0, 0, 0.1288], ["Ba", "6c", 0, 0, 0.2867], ["Hf", "3a", 0, 0, 0], ["Ru", "3b", 0, 0, 0.5], ["Ru", "6c", 0, 0, 0.4125], ["O", "18h", 0.1553, 0.8447, 0.4555], ["O", "18h", 0.1641, 0.8359, 0.6259]], "relaxed_in": "r²SCAN", "starting_structure": "a guess, made by putting other elements into another crystal's structure, and relaxing or resizing it with learned potentials"}, "ground_state": {"method": "r²SCAN", "program": "dft", "energy_above_hull_meV_per_atom": 0, "magnetic_order": "antiferromagnetic", "kind_of_order_is_decided_in_this_method": false}, "notes_on_the_results": {"notes": ["The electrons, or their response, did not reach self-consistency.", "The remaining notes are on the crystal's structure and ground state.", "The magnetic order is undecided, since the states that were compared may fill their orbitals differently.", "Without a U, the gap in r²SCAN of a compound with moments on an open d shell can be several times too narrow."]}, "run_times": {"this_calculation": ["HSE06 single point (40 atoms, 16 k-points, spin-polarised): 3.1 min on 16 vCPUs (Intel Xeon).", "HSE06 DFPT permittivity and Born charges with their ground state, stopped by an error, 2 runs (40 atoms, 16 k-points, spin-polarised): 37 to 46 min each on 32 vCPUs (Intel Xeon).", "Together these used 45 vCPU-hours."]}}